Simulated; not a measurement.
{"property": "local vibrational modes of a defect", "host": "zinc-blende ZnSe", "formula": "ZnSe", "defect": "N on a site of Se paired with a vacancy of Se", "symbol": "N_Se–v_Se", "charge": "+1", "space_group_of_the_host": "F-43m", "series": ["Local modes of N on a site of Se paired with another defect, in zinc-blende ZnSe", "Local modes of N_Se–v_Se in zinc-blende ZnSe, by charge", "Local modes of N_Se–v_Se(+1) across hosts"], "method": "Every value is calculated by DFT, and not measured, in the plane-wave PAW program VASP 6.6.1, and is in the meta-GGA r²SCAN unless it's under another method's name. The cell has 64 sites, on the lattice of r²SCAN in our DFT code, with a shifted 2×2×2 k-mesh, a cutoff of 500 eV and the PAW files N_GW_new, Se_GW and Zn_GW. Its charge has a uniform background, and its forces no correction for that. Each run began with a rough one in PBEsol, from neutral atoms, whose mismatch in charge can set off a BRMIX warning there. The form and spin that it starts from were the lowest at this charge in HSE06, in a search of many sites, shapes and spins in our DFT code, on an earlier build, in which this charge is stable for some Fermi levels. That leaves out states whose carrier spreads into the host's bands. Such a search misses a lower form in about 4% of cases. r²SCAN relaxed that start, and moved the light atom (N#1) by ±0.02 Å along three axes. The other force constants began as the perfect supercell's in r²SCAN, with guessed springs for new bonds. Those that a local mode needs were then calculated, by further moves along it, until at least 95% of it lay along calculated moves. That analysis is by our own code. To compare methods, r²SCAN, the screened hybrid HSE06 and the GGAs PBEsol and RPBE were each set to relax the defect in a cell of 64 sites with one k-point, and to move it there along the highest of those modes, up to three (only the highest of a degenerate set), allowing for a small change in their shape. All keep that one lattice. Each method's own would change its values. There is no dispersion term, spin–orbit coupling, temperature or zero-point expansion of the lattice.", "lab_check": "For modes of heavier atoms, r²SCAN passed a check against 45 measured lines in semiconductors, with none in an oxide. It found no mode for one. Its harmonic values of the rest were 2.0% off on average and 9% at worst, and its changes between defects in one host were 8% off, with the right sign in 269 of the 270 that were over 3%. HSE06 was about 2% off, and PBEsol and RPBE 3 to 4% too low. Over both H and heavier atoms, 45 isotope shifts were 4.6% off. Most of the measured lines were read in abstracts, reviews and tables, and no mode in a gap of the host's bands was among them.", "known_error": "No larger cell was tried in this host. In silicon, a cell of this size with this k-mesh mostly gave wavenumbers up to 3% lower than one of 216 sites, and another structure for H beside Pt or Ag. Harder PAW files at 950 eV changed 115 defects' modes by 0.5% on average and 7% at most. Moving every atom changed three defects' by at most 0.2%. A mode near a band's edge can count as local in one cell and not in another, and one can be missed if it's weakly localised, above all in a gap, or if it lies mostly on a displaced neighbour. Under 1,000 cm⁻¹ HSE06's values, which come from its forces, are now and then rough. ", "definitions": "A local mode here lies outside the perfect crystal's phonon bands (over 1% above their top, or in a gap and 2.5% clear of them), and has at least 30% of its kinetic energy on the light atoms and their neighbours. The defect's other atoms may have modes of their own, which are given apart, and only where they were calculated and lie over 2% above the bands. The point group is that of the atoms within about 3 Å of the defect, to 0.05 Å. Modes that it makes degenerate are given as one, at their mean, since the cell's shape and its k-points can split them, and can lower the point group too. Wavenumbers are harmonic unless they're called anharmonic, and are for each element's commonest isotope. Whether a mode shows in infrared absorption or Raman scattering isn't calculated. A light atom's force constants and own wavenumbers are with every other atom held, along its three principal axes, and aren't lines of a spectrum. Its quartiles are those of the wavenumbers among which its kinetic energy along that axis is shared once all atoms move. Inside the host's bands these are rough, since they rest mostly on the perfect crystal's force constants, and are no sharp lines. A small v is a vacancy.", "notes": ["In the search r²SCAN preferred a somewhat different structure, so in r²SCAN this one may be metastable."], "structure_in_r²SCAN": {"shape": "One N lies on a 4-fold site of Se, with 4 Zn at 1.91 to 1.99 Å. A 4-fold site of Se is empty, 4.11 Å from the N.", "point_group": "Cs", "atoms_Å": {"N#1": "0.000 0.000 0.000", "Zn#2": "1.398 -0.923 0.922", "Zn#3": "-1.117 -1.164 -1.121", "Zn#4": "-1.117 1.121 1.164", "Zn#5": "1.123 1.160 -1.160", "Zn#6": "1.742 -4.690 4.690"}, "largest_force_left_eV/Å": 0.003}, "electrons_in_r²SCAN": {"net_spin_μB": 0, "least_gap_within_one_spin_at_the_k_point_eV": 2.66, "energies_of_other_net_spins_above_it_unrelaxed_with_64_sites_and_one_k_point_eV": {"2 μB": 2.57}}, "top_of_the_host's_phonon_bands_in_r²SCAN": "248 cm⁻¹, from the force constants of a perfect cell of 216 sites. Those lack the long-range field of the longest longitudinal optical waves, which may lie higher, or in a gap. Without that field a gap among the optical bands can also close, and a mode in it then isn't listed.", "local_modes": [{"r²SCAN_wavenumber_cm⁻¹": 609, "degeneracy": 1, "lies": "145% above the host's phonon bands", "motion": "It mainly stretches Zn#2–N#1.", "shares_of_its_kinetic_energy": {"N#1": 0.91, "Zn#2": 0.07}, "moves_for_a_longest_of_1": {"N#1": "-0.90 0.30 -0.30", "Zn#2": "0.10 -0.06 0.06"}, "changes_of_bonds_with_those_moves": {"N#1–Zn#2": 1.08, "N#1–Zn#4": -0.55, "N#1–Zn#3": -0.56, "N#1–Zn#5": 0.17}, "direction_of_N#1's_move": "25° from a ⟨100⟩ direction", "isotopes_in_r²SCAN": [{"change": "¹⁵N in place of ¹⁴N at N#1", "wavenumber_cm⁻¹": 590, "shift_cm⁻¹": -18.6}], "by_method_with_64_sites_and_one_k_point_cm⁻¹": {"r²SCAN": 613, "HSE06": 618, "PBEsol": 595, "RPBE": 598}, "methods'_range_as_%_of_their_mean": 3.8}, {"r²SCAN_wavenumber_cm⁻¹": 555, "degeneracy": 1, "lies": "123% above the host's phonon bands", "shares_of_its_kinetic_energy": {"N#1": 0.92, "Zn#3": 0.04, "Zn#4": 0.04}, "moves_for_a_longest_of_1": {"N#1": "0.00 -0.71 -0.71", "Zn#3": "0.05 0.06 0.06", "Zn#4": "-0.05 0.06 0.06"}, "changes_of_bonds_with_those_moves": {"N#1–Zn#4": 0.92, "N#1–Zn#3": -0.92}, "direction_of_N#1's_move": "0° from a ⟨110⟩ direction", "isotopes_in_r²SCAN": [{"change": "¹⁵N in place of ¹⁴N at N#1", "wavenumber_cm⁻¹": 537, "shift_cm⁻¹": -17.2}], "by_method_with_64_sites_and_one_k_point_cm⁻¹": {"r²SCAN": 555, "HSE06": 562, "PBEsol": 539, "RPBE": 548}, "methods'_range_as_%_of_their_mean": 4.2}, {"r²SCAN_wavenumber_cm⁻¹": 504, "degeneracy": 1, "lies": "103% above the host's phonon bands", "motion": "It mainly stretches Zn#5–N#1.", "shares_of_its_kinetic_energy": {"N#1": 0.91, "Zn#5": 0.06}, "moves_for_a_longest_of_1": {"N#1": "-0.44 -0.64 0.64", "Zn#2": "-0.03 0.04 -0.04", "Zn#5": "0.06 0.07 -0.07"}, "changes_of_bonds_with_those_moves": {"N#1–Zn#2": -0.35, "N#1–Zn#4": -0.3, "N#1–Zn#3": -0.3, "N#1–Zn#5": 1.11}, "direction_of_N#1's_move": "9° from a ⟨111⟩ direction", "isotopes_in_r²SCAN": [{"change": "¹⁵N in place of ¹⁴N at N#1", "wavenumber_cm⁻¹": 489, "shift_cm⁻¹": -15.4}], "by_method_with_64_sites_and_one_k_point_cm⁻¹": {"r²SCAN": 506, "HSE06": 513, "PBEsol": 487, "RPBE": 490}, "methods'_range_as_%_of_their_mean": 5.4}, {"r²SCAN_wavenumber_cm⁻¹": 267, "degeneracy": 1, "lies": "8% above the host's phonon bands", "motion": "It's mostly a motion of other atoms, with under a tenth of its kinetic energy on N#1.", "shares_of_its_kinetic_energy": {"Zn#2": 0.22, "Zn#4": 0.17, "Zn#3": 0.17, "Zn#5": 0.14}, "moves_for_a_longest_of_1": {"N#1": "0.21 -0.15 0.16", "Zn#2": "0.76 -0.46 0.46", "Zn#3": "-0.47 -0.50 -0.53", "Zn#4": "-0.48 0.53 0.50", "Zn#5": "0.34 0.50 -0.50", "Zn#6": "-0.06 -0.04 0.03"}, "changes_of_bonds_with_those_moves": {"N#1–Zn#2": 0.7, "N#1–Zn#4": 0.98, "N#1–Zn#3": 0.98, "N#1–Zn#5": 0.84}}], "light_atoms_in_r²SCAN": [{"atom": "N#1", "neighbours_Å": {"Zn#2": 1.912, "Zn#4": 1.965, "Zn#3": 1.965, "Zn#5": 1.988}, "principal_axes": [{"axis": "-0.91 0.29 -0.29", "force_constant_eV/Å²": 17.4, "own_wavenumber_cm⁻¹": 581, "quartiles_cm⁻¹": [610, 610, 610]}, {"axis": "0.00 0.71 0.71", "force_constant_eV/Å²": 14.6, "own_wavenumber_cm⁻¹": 533, "quartiles_cm⁻¹": [550, 550, 550]}, {"axis": "0.41 0.65 -0.64", "force_constant_eV/Å²": 12.0, "own_wavenumber_cm⁻¹": 482, "quartiles_cm⁻¹": [500, 500, 500]}]}], "bonds_by_method_with_64_sites_and_one_k_point_Å": {"mean from N#1 to Zn#2, Zn#4, Zn#3 and Zn#5": {"r²SCAN": 1.957, "HSE06": 1.957, "PBEsol": 1.956, "RPBE": 1.965}}, "host_crystal": {"primitive_cell_Å": ["2.8333 -2.8333 0.0000", "-2.8333 0.0000 -2.8333", "2.8333 2.8333 0.0000"], "supercell_matrices": {"64 sites": [[-2, 0, 2], [-2, 0, -2], [-2, -4, -2]]}}, "run_times": ["r²SCAN relaxation, force constants and local modes, in VASP, in the small cell, on a 2×2×2 k-mesh (63 atoms): 7,583 s on 32 vCPUs (AMD EPYC).", "r²SCAN relaxation and displacements, in VASP, in the small cell (63 atoms): 1,804 s on 16 vCPUs (AMD EPYC).", "HSE06 relaxation and displacements, in VASP, in the small cell (63 atoms): 2,438 s on 32 vCPUs (AMD EPYC).", "PBEsol relaxation and displacements, in VASP, in the small cell (63 atoms): 858 s on 16 vCPUs (Intel Xeon).", "RPBE relaxation and displacements, in VASP, in the small cell (63 atoms): 841 s on 16 vCPUs (AMD EPYC).", "r²SCAN single point at another spin, in VASP, in the small cell (63 atoms): 190 s on 32 vCPUs (AMD EPYC)."]}